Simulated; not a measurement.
{"reaction": "Ni(Me-amd)2 + HCl → Ni(Me-amd)Cl + HMe-amd", "what": "Protolysis in the gas: the Cl of HCl takes the place of Me-amd on Ni, and that leaves with its H.", "abbreviations": {"HMe-amd": "N,N'-dimethylacetamidine, C4H10N2", "Me-amd": "N,N'-dimethylacetamidinate, C4H9N2"}, "about": "One reaction of two uncharged molecules in the gas. The first is a precursor for atomic layer or chemical vapour deposition, a fragment of one or the product of its earlier exchanges, and the other a co-reactant, etchant, by-product or radical that it may meet. Such reactions run where doses overlap, and are only analogues of those on a surface. The reaction was listed by rule, so the same pair may react faster in another way, and its molecules may never have been made. Each is taken as a monomer, though some, such as BH3 and many of Al's, dimerise. Formulas show which atoms are joined, and no multiple bonds.", "method": {"program": "PySCF 2.15.1, in Gaussian basis sets with density fitting. Elements beyond Kr have scalar-relativistic core potentials, and lighter ones no relativity.", "search": "The learned potential OrbMol-v2 searched each molecule's shapes, conformers and spins. It sought the path from random guesses with the bonds half made, and by drawing the free molecules together, and followed each saddle down on both sides. Isomers of one complex are taken to interconvert freely.", "structures": "The lowest few forms of each molecule and the lowest path's saddles were relaxed in ωB97X-D3(BJ), in def2-TZVP with def2-SVP on C and H. So were that path's intermediates, and the reactants' complex and the deepest one where the potential binds them by over 34 kJ/mol, in one whole spin. That functional also gave the harmonic vibrations (by finite differences), the dipoles, the Mayer bond orders and the Hirshfeld charges, whose free atoms are spherical, spin-restricted Hartree–Fock ones.", "energies": "Single points on those structures in def2-TZVPD, with no counterpoise correction. ωB97M-V is the main method, and each molecule has the spin that is lowest in it. Open shells are unrestricted, and so is a singlet saddle, pair's complex or molecule with a partly filled d shell, where ωB97X-D3(BJ) finds that lower. Those states were tested for stability only in that functional, from which the others start. The d⁰ molecules of Cr, Ru and Os were tested too, unless a doubt says otherwise, but are taken as open shells only where all four functionals prefer that by 8 kJ/mol or more, since exact exchange favours it. Other singlet molecules are restricted and untested. r²SCAN has no exact exchange, and usually puts barriers too low. Spin–orbit coupling is left out, but for the levels of free O, OH and halogen atoms, which are from separate first-order PBE0 runs in our DFT code.", "thermal_terms": "Ideal gases at 1 bar, of rigid rotors with unscaled harmonic vibrations, each in one conformer. The entropy of modes under about 100 cm⁻¹ is damped by Grimme's formula. All the methods share these terms.", "rates": "Transition-state theory from the free reactants over each saddle, with Eckart's tunnelling. That is in series with their meeting, as hard spheres 5 Å across, and with the products' parting, by detailed balance with such a meeting (or for a single product, with its falling apart at kT/h). They're forward rates, in the limit of high pressure, with any complex in a steady state. An error of 10 kJ/mol changes one eightfold at 300 °C. The shared entropies' error can be tenfold too, and isn't in the spread."}, "known_errors": ["Against measurements on small molecules, ωB97M-V missed three of our five marks. Its reaction enthalpies are off by 7 kJ/mol on average (8%) in 27 cases with no transition metal, which passed, and by 20 (24%) in 14 with one, which missed. Its 16 rates of abstraction are off threefold on average, which passed. Its 12 other rates are off twentyfold, and their changes between like cases by 106%, which missed. The worst are its only two of transition metals: Ti(NMe2)4 with NH3 is ten million times too slow, for no known reason, and Fe(CO)4 with H2, which changes spin, 20,000 times too fast. Its 20 activation energies are off by 7 kJ/mol (42%), which missed. In that order CCSD(T), which lacks that Ti case, is off by 6%, 16%, elevenfold, eightfold and 21%. Four more cases have no calculated rate. Nearly all the rates are of silanes and germanes, and none is of Mo, W, Ru, Rh or Ir, nor of an exchange between centres, a silylation, an addition to an oxo or a transfer of O.", "In 47 random cases with a rate, most of them small, a separate search from other random starts gave one over ten times higher in 1 (2%), by 300,000 times, and over ten times lower in 2.", "DFT refines only the potential's lowest saddle for a stage, unless that fails. "], "molecules": {"Ni(Me-amd)2": {"spin": "singlet", "other_spins_over_it_kJ_mol": {"triplet": {"ωB97M-V": 24.0, "PW6B95-D3(BJ)": 24.0, "PBE0-D3(BJ)": 18.0, "r²SCAN-D4": 35.5}}, "reacting_bonds": ["Ni–N 1.92 Å, order 0.61; summed over that group's 2 donor atoms, 1.21"], "charges_e": ["Ni +0.18"], "dipole_D": 0.03, "symmetry_number": 2}, "HCl": {"spin": "singlet", "reacting_bonds": ["H–Cl 1.28 Å, order 0.99"], "dipole_D": 1.26, "symmetry_number": 1}, "Ni(Me-amd)Cl": {"spin": "triplet", "other_spins_over_it_kJ_mol": {"singlet, as one determinant that mixes spins (⟨S²⟩ is 0.62 in ωB97M-V), so the pure spin's gap can be twice this": {"ωB97M-V": 37.9, "PW6B95-D3(BJ)": 32.0, "PBE0-D3(BJ)": 36.0, "r²SCAN-D4": 33.7}}, "reacting_bonds": ["Ni–Cl 2.13 Å, order 0.99"], "charges_e": ["Ni +0.36"], "dipole_D": 6.58, "symmetry_number": 1}, "HMe-amd": {"spin": "singlet", "reacting_bonds": ["H–N 1.00 Å, order 0.97"], "dipole_D": 2.53, "symmetry_number": 1}}, "reaction_enthalpy_at_298_K_kJ_mol": {"ωB97M-V": -27.9, "PW6B95-D3(BJ)": -26.1, "PBE0-D3(BJ)": -33.3, "r²SCAN-D4": -15.9, "range": "17.4 kJ/mol, 67% of their mean size", "signs": "agree"}, "of_which_zero_point_kJ_mol": 12.2, "reaction_entropy_at_298_K_J_mol_K": 68.4, "ωB97M-V_reaction_free_energy_at_1_bar_kJ_mol": {"100 °C": -54.4, "200 °C": -62.5, "300 °C": -70.8, "400 °C": -79.1}, "paths": [{"whole_spin": "singlet", "tries": 296, "path": "The lowest that one search found. A lower one may exist.", "another_search": "Those tries were in two searches, of which the other gave a path that DFT didn't confirm whole.", "stages": [{"no_barrier": "On the potential the free reactants can fall together with no barrier into an intermediate, which in DFT relaxes on to a form of the products' complex. ωB97X-D3(BJ) single points at 21 places on that approach, from +4 to -64 kJ/mol over those molecules in their lowest spins, show none over 4 kJ/mol, though one between two of them wouldn't show, and that functional and basis tend to bind more than ωB97M-V does."}], "lowest_complexes_found": [{"what": "the products' complex", "enthalpy_over_the_free_reactants_at_298_K_kJ_mol": {"ωB97M-V": -141.9, "PW6B95-D3(BJ)": -137.2, "PBE0-D3(BJ)": -143.0, "r²SCAN-D4": -144.5, "range": "7.3 kJ/mol, 5% of their mean size", "signs": "agree"}, "entropy_at_298_K_J_mol_K": -145.0, "parting": ["Ni–N 1.93 Å, order 0.55", "H–Cl 2.23 Å, order 0.14"], "forming": ["Ni–Cl 2.20 Å, order 0.74", "H–N 1.02 Å, order 0.92"], "charge_on_the_first_reactants_atoms_e": 0.23}]}, {"whole_spin": "triplet", "tries": 80, "path": "The lowest found. A lower one may exist.", "stages": [{"no_barrier": "On the potential the free reactants can fall together into the products' complex with no barrier. ωB97X-D3(BJ) single points at 18 places on that approach, from +17 to -174 kJ/mol over those molecules in their lowest spins, show none over 4 kJ/mol, though one between two of them wouldn't show, and that functional and basis tend to bind more than ωB97M-V does."}]}], "rates": {"whole_spin": "singlet", "no_saddle": "The methods enter only by the reaction's free energy, so their agreement says nothing of the rate's error.", "°C": [100, 200, 300, 400], "log10_rate_constant_cm3_per_molecule_and_s": {"hard spheres": [-9.4, -9.4, -9.3, -9.3]}, "ωB97M-V_log10_chance_per_collision": [0.0, 0.0, 0.0, 0.0], "ωB97M-V_limited_at_300_°C_by": "the reactants' meeting, so this is only a ceiling, and the need to line up can make the real rate far lower"}, "doubts": ["Some of these results are doubtful; see the notes after them."], "notes_on_the_results": {"doubts": ["The rate is the singlet path's, which the products in their lowest spins can reach only by a change of spin. That crossing wasn't calculated, and can make it far slower, unless they can first form in that spin at little cost."]}, "run_times": ["search over shapes, conformers and spins, with the learned potential OrbMol-v2 (31 atoms): 342 s on 16 vCPUs (AMD EPYC).", "ωB97X-D3(BJ) relaxations and vibrations, and single points in four functionals, in PySCF (31 atoms): 16,177 s on 16 vCPUs (AMD EPYC).", "search over shapes, conformers and spins, with the learned potential OrbMol-v2, 3 runs (2 to 17 atoms): 10 to 104 s each on 4 vCPUs (AMD EPYC).", "ωB97X-D3(BJ) relaxations and vibrations, and single points in four functionals, in PySCF (2 atoms): 8 s on 4 vCPUs (AMD EPYC).", "ωB97X-D3(BJ) relaxations and vibrations, and single points in four functionals, in PySCF, 2 runs (16 to 17 atoms): 518 to 9,311 s each on 8 vCPUs (Intel Xeon).", "search for a reaction's path, with the learned potential OrbMol-v2, 3 runs (33 atoms): 1,789 to 6,410 s each on 16 vCPUs (AMD EPYC).", "ωB97X-D3(BJ) saddle search and vibrations, and single points in four functionals, in PySCF, 3 runs (33 atoms): 30,907 to 39,566 s each on 16 vCPUs (AMD EPYC, Intel Xeon).", "ωB97X-D3(BJ) relaxation of a complex, its vibrations, and single points in four functionals, in PySCF, 6 runs (33 atoms): 13,158 to 37,433 s each on 16 vCPUs (AMD EPYC, Intel Xeon).", "ωB97X-D3(BJ) single points along a path, in PySCF, 2 runs (33 atoms): 6,800 to 16,127 s each on 16 vCPUs (AMD EPYC)."]}